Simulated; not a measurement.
{"property": "nucleation of a metal on a surface: a small cluster, flat against heaped", "metal": "Ag", "atoms": 4, "substrate": "Ru(0001)", "series": ["Ag clusters on Ru(0001), by the number of atoms", "Clusters of 4 atoms on Ru(0001), by the metal", "Clusters of 4 Ag atoms, by the substrate"], "slab": "The slab was cut from the bulk crystal, and its lowest 32 atoms are held. Its cell has 64 atoms.", "method": "Plane-wave PAW DFT, with a dipole correction, a 3×3 k-mesh and 0.15 eV of Gaussian smearing, from which the energies are extrapolated to none. r²SCAN+rVV10 (cutoff 450 eV) chose the structures. RPBE (420 eV) and PBEsol (420 eV) relaxed those again wherever they give a value, with no wider search. Each of these has its own lattice constant, with r²SCAN+rVV10's c/a. In the DFT code each final energy had a search for lower electronic states with collinear spins, which doesn't try every magnetic order. There is no spin–orbit, zero-point or thermal term, and no vibrations were calculated. The free atom is in each method's lowest state, which needn't be the real atom's.", "search": "The learned potentials PET-MAD-S v1.6.0 and PET-OMat-S v1.0.0 (with D3) relaxed 200 random, grown and altered starts, and any that split or came within 4.3 Å of its periodic image was dropped. r²SCAN+rVV10 at 450 eV on a 2×2 k-mesh shifted off Γ began to relax 18 of their low structures, and went on with 8, of which 4 had the full settings. A potential also chose some of the relaxations' steps, but every structure here ends on DFT's own forces (at most 0.06 eV/Å, or 0.08 in the other relaxed methods).", "definitions": "A cluster is heaped if an atom sits on top of others, or stands over 1.2 Å above one and clearly further from the slab, so an upright one counts. Any other is called flat, and can be tilted, puckered or even three-dimensional. Either may be a saddle. One under which a bond of the slab has parted counts apart, as reacted. Reactions, alloying and defects weren't searched for. But for their difference, the energies are of the lower of flat and heaped, and a positive binding is a gain.", "known_errors": "This method missed our own marks against measurements. In r²SCAN+rVV10, dimers' binding on metals had a median error of 47% (0.09 eV; always guessing the measured median gives 34%), too strong in 6 of 14, with the right sign in 10 of 11 changes over 0.1 eV. Lone atoms' binding, nearly all on metals, had a median error of 26% (0.53 eV; always guessing the measured median gives 15%), too strong in 21 of 26, with the right sign in 48 of 62 changes over 0.1 eV. Whether the flat cluster of six is the lower gave the observed wetting in 50 of 59 pairs, and wrongly said 'wets' in 9 and 'does not wet' in 0, while guessing that metals alone are wetted gets 50. No nitride, silica or passivated face was among these. A search of twice the effort from another seed, on 25 random pairs of this sort, ended over 0.1 eV lower for 8 of 129 structures and as much higher for 1 (by at most 1.2 eV, or 11% of that one's binding against free atoms). It found 6 forms that the first hadn't, and missed 3. With a denser mesh (and a metal one layer thicker) or a wider sheet, the binding per atom of 12 clusters of four against free atoms moved by at most 0.09 eV (2%). Heaped less flat moved by at most 0.11 eV (10% of its mean size), but for one case whose new search missed the lowest heap, by 2.0 eV.", "doubts": ["Some of these results are doubtful; see the notes after them."], "energies_eV": {"heaped less flat, for the whole cluster (positive if flat is lower)": {"r²SCAN+rVV10": 0.95, "RPBE": 0.59, "PBEsol": 0.88}, "binding per atom, against lone adatoms": {"r²SCAN+rVV10": 0.14, "RPBE": 0.03, "PBEsol": 0.15}, "binding of the last atom, against a lone adatom": {"r²SCAN+rVV10": 0.22, "RPBE": 0.05, "PBEsol": 0.22}, "energy per atom over the bulk metal": {"r²SCAN+rVV10": 0.02, "RPBE": -0.16, "PBEsol": -0.01}, "binding per atom, against free atoms": {"r²SCAN+rVV10": 3.16, "RPBE": 2.18, "PBEsol": 3.1}, "binding against two clusters, of 2 and 2 atoms": {"r²SCAN+rVV10": 0.34, "RPBE": 0.08, "PBEsol": 0.34}}, "agreement_on_the_sign": {"heaped less flat, for the whole cluster (positive if flat is lower)": "all 3 methods agree", "binding per atom, against lone adatoms": "too close to tell, as a value is within 0.04 eV of zero"}, "structures_in_r²SCAN+rVV10": {"surface_cell_ang": [[10.79, 0.0], [5.39, 9.34]], "flat": {"shape": "planar", "raised_atoms": 0, "distances_between_neighbours_ang": [2.84, 2.84, 2.84, 2.85, 2.87], "each_atom's_nearest_in_the_slab_ang": ["Ru 2.74, Ru 2.75, Ru 2.82", "Ru 2.76, Ru 2.79, Ru 2.82", "Ru 2.76, Ru 2.79, Ru 2.82", "Ru 2.72, Ru 2.79, Ru 2.79"], "heights_over_the_clean_slab's_highest_atom_but_H_ang": [2.28, 2.3, 2.3, 2.27], "largest_move_of_a_slab_atom_but_H_ang": 0.03, "bader_charge_e": -0.01, "atoms'_Hirshfeld_moments_muB": [0.0, 0.0, 0.0, 0.0], "moment_of_the_cell_muB": 0.0, "work_function_eV": 4.15, "binding_within_the_cluster_lifted_off_and_frozen_eV": 4.72, "binding_of_that_frozen_cluster_to_the_slab_eV": 7.9, "distance_to_its_periodic_image_ang": 7.0, "atoms_from_its_middle_ang": ["Ag 0.00 -2.46 -0.01", "Ag -1.43 0.00 0.01", "Ag 1.43 0.00 0.01", "Ag 0.00 2.45 -0.02"], "nearest_slab_atoms_ang": ["Ru 0.00 3.93 -2.30", "Ru -1.37 -3.12 -2.29", "Ru 1.38 -3.12 -2.29", "Ru 2.73 -0.78 -2.29", "Ru -2.73 -0.78 -2.29", "Ru 1.37 1.58 -2.29", "Ru -1.37 1.58 -2.29", "Ru 0.00 -0.78 -2.28"]}, "heaped": {"shape": "three-dimensional", "raised_atoms": 1, "distances_between_neighbours_ang": [2.72, 2.72, 2.72, 2.87, 2.87, 2.87], "each_atom's_nearest_in_the_slab_ang": ["Ru 2.73, Ru 2.81, Ru 2.82", "Ru 4.73", "Ru 2.73, Ru 2.81, Ru 2.82", "Ru 2.73, Ru 2.81, Ru 2.82"], "heights_over_the_clean_slab's_highest_atom_but_H_ang": [2.3, 4.46, 2.3, 2.3], "largest_move_of_a_slab_atom_but_H_ang": 0.02, "bader_charge_e": 0.03, "atoms'_Hirshfeld_moments_muB": [0.0, 0.0, 0.0, 0.0], "moment_of_the_cell_muB": 0.0, "work_function_eV": 4.32, "binding_within_the_cluster_lifted_off_and_frozen_eV": 4.15, "binding_of_that_frozen_cluster_to_the_slab_eV": 7.52, "distance_to_its_periodic_image_ang": 7.9, "atoms_from_its_middle_ang": ["Ag -1.43 -0.83 -0.54", "Ag 0.00 0.00 1.62", "Ag 1.44 -0.83 -0.54", "Ag 0.00 1.66 -0.54"], "nearest_slab_atoms_ang": ["Ru -2.71 -1.56 -2.84", "Ru 0.00 3.13 -2.84", "Ru 2.71 -1.56 -2.84", "Ru 1.37 0.79 -2.84", "Ru -1.37 0.79 -2.84", "Ru 0.00 -1.58 -2.84"]}}, "lone_adatom": {"binding_against_the_free_atom_eV": {"r²SCAN+rVV10": 3.01, "RPBE": 2.14, "PBEsol": 2.95}, "in_r²SCAN+rVV10": {"each_atom's_nearest_in_the_slab_ang": ["Ru 2.73, Ru 2.73, Ru 2.73"], "heights_over_the_clean_slab's_highest_atom_but_H_ang": [2.23], "largest_move_of_a_slab_atom_but_H_ang": 0.02, "bader_charge_e": 0.04, "atoms'_Hirshfeld_moments_muB": [0.0], "moment_of_the_cell_muB": 0.0, "work_function_eV": 4.66}}, "free_atom's_unpaired_electrons": {"r²SCAN+rVV10": 1.0, "RPBE": 1.0, "PBEsol": 1.0}, "bulk_metal_cohesive_energy_eV": {"r²SCAN+rVV10": 3.17, "RPBE": 2.02, "PBEsol": 3.09}, "clean_slab_in_r²SCAN+rVV10": {"work_function_eV": 5.15}, "other_runs": "Those of the lone adatom, the clean slab and the other references are in this pair's record of two atoms, and each smaller cluster's in its own.", "notes_on_the_results": {"doubts": ["The program questioned the state or energy of the lone adatom in r²SCAN+rVV10 (unconfirmed_nonmagnetic_state), the flat cluster of 3 in r²SCAN+rVV10 (unconfirmed_nonmagnetic_state), the heaped cluster of 3 in r²SCAN+rVV10 (unconfirmed_nonmagnetic_state), the flat cluster in r²SCAN+rVV10 (unconfirmed_nonmagnetic_state) and the heaped cluster in r²SCAN+rVV10 (unconfirmed_nonmagnetic_state)."]}, "run_times": ["search for a cluster's structures on the learned potential PET-MAD-S v1.6.0 (68 atoms): 224 s on 8 vCPUs (AMD EPYC).", "search for a cluster's structures on the learned potential PET-OMat-S v1.0.0 (68 atoms): 223 s on 8 vCPUs (AMD EPYC).", "r²SCAN+rVV10 points of a first look at a cluster (first steps chosen on PET-MAD-S v1.6.0, corrected to them), in the DFT code, 9 runs (68 atoms): 59 to 94 s each on 8 vCPUs (AMD EPYC).", "r²SCAN+rVV10 points of a first look at a cluster (first steps chosen on PET-OMat-S v1.0.0, corrected to them), in the DFT code, 9 runs (68 atoms): 58 to 93 s each on 8 vCPUs (AMD EPYC).", "r²SCAN+rVV10 points that relax a cluster, with the search for lower states (first steps chosen on PET-OMat-S v1.0.0, corrected to them), in the DFT code (68 atoms): 1,757 s on 16 vCPUs (AMD EPYC).", "r²SCAN+rVV10 points that relax a cluster, with the search for lower states (first steps chosen on PET-MAD-S v1.6.0, corrected to them), in the DFT code, 3 runs (68 atoms): 1,612 to 1,845 s each on 16 vCPUs (AMD EPYC).", "RPBE points that relax a cluster, with the search for lower states (first steps chosen on PET-OMat-S v1.0.0, corrected to them), in the DFT code (68 atoms): 315 s on 16 vCPUs (AMD EPYC).", "PBEsol points that relax a cluster, with the search for lower states (first steps chosen on PET-OMat-S v1.0.0, corrected to them), in the DFT code (68 atoms): 277 s on 16 vCPUs (AMD EPYC).", "r²SCAN+rVV10 single points of a cluster lifted off its slab, with the search for lower states, in the DFT code, 2 runs (4 atoms): 48 to 91 s each on 8 vCPUs (AMD EPYC).", "RPBE points that relax a cluster, with the search for lower states (first steps chosen on PET-MAD-S v1.6.0, corrected to them), in the DFT code (68 atoms): 372 s on 16 vCPUs (AMD EPYC).", "PBEsol points that relax a cluster, with the search for lower states (first steps chosen on PET-MAD-S v1.6.0, corrected to them), in the DFT code (68 atoms): 360 s on 16 vCPUs (AMD EPYC)."]}